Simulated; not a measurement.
{"series": "The slip by 1/2[1 -1 0] on (1 1 1), in the shuffle set in zinc-blende InAs, by normal strain", "what_changes": "the normal strain", "about": "These values are gathered from the members' own records, and the series may have further members that aren't given here. A pair of members is compared in the methods that have both. The methods disagree on it if two put it in opposite orders, each by more than any stated margin, and it's otherwise too close to tell if one is within that margin. Signs are counted likewise. A percentage is null where the mean size is within the margin. Agreement between methods doesn't show that they're right.", "quantities": [{"quantity": "the highest energy on the straight path, in mJ/m²", "methods_and_checks": [{"for": ["−3% of normal strain", "+3% of normal strain"], "about": "r²SCAN relaxed a member in the DFT code, with plane waves and PAW, and any other functional is a single point on that structure, scaled to its own volume but for HSE06 and TASK. The strain lies along the normal, with the plane's lattice held. Every functional's energy is at r²SCAN's constant normal stress, and counts the work done against that, which is most of the strain's effect, so their agreement on it says little. The energy of slip hasn't been checked against measurements. The effect of strain or of carriers hasn't been checked against measurements."}, {"for": ["none"], "about": "r²SCAN relaxed a member in the DFT code, with plane waves and PAW, and any other functional is a single point on that structure, scaled to its own volume but for HSE06 and TASK. The energy of slip hasn't been checked against measurements."}], "members": [{"member": "−3% of normal strain", "note": "In HSE06 the DFT code warned of gap_may_close. That is a numerical caution on a cell with little or no gap, and not a finding.", "r2SCAN": 861.0, "HSE06": 893.0, "PBEsol": 724.0, "LDA": 754.0}, {"member": "none", "note": "In HSE06 the DFT code warned of gap_may_close. That is a numerical caution on a cell with little or no gap, and not a finding.", "r2SCAN": 869.0, "HSE06": 907.0, "PBEsol": 744.0, "LDA": 777.0}, {"member": "+3% of normal strain", "note": "In HSE06 the DFT code warned of gap_may_close. That is a numerical caution on a cell with little or no gap, and not a finding.", "r2SCAN": 871.0, "HSE06": 912.0, "PBEsol": 761.0, "LDA": 797.0}], "agreement": {"margin": 5.0, "all methods": {"on_each_member's_sign": {"agree": 3, "disagree": 0}, "on_each_pair's_order": {"agree": 2, "disagree": 0, "too_close_to_tell": 1}}, "HSE06 against r2SCAN": {"on_each_member's_sign": {"agree": 3, "disagree": 0}, "on_each_pair's_order": {"agree": 2, "disagree": 0, "too_close_to_tell": 1}, "mean_difference": 37.0, "mean_absolute_difference_as_percent_of_the_mean_size": 4.3, "mean_absolute_difference_in_changes_between_members_as_percent_of_their_mean_size": 90.0}, "PBEsol against r2SCAN": {"on_each_member's_sign": {"agree": 3, "disagree": 0}, "on_each_pair's_order": {"agree": 2, "disagree": 0, "too_close_to_tell": 1}, "mean_difference": -124.0, "mean_absolute_difference_as_percent_of_the_mean_size": 14.3, "mean_absolute_difference_in_changes_between_members_as_percent_of_their_mean_size": 270.0}, "LDA against r2SCAN": {"on_each_member's_sign": {"agree": 3, "disagree": 0}, "on_each_pair's_order": {"agree": 2, "disagree": 0, "too_close_to_tell": 1}, "mean_difference": -91.0, "mean_absolute_difference_as_percent_of_the_mean_size": 10.5, "mean_absolute_difference_in_changes_between_members_as_percent_of_their_mean_size": 330.0}}}, {"quantity": "the highest energy on the path that relaxes sideways, in mJ/m²", "methods_and_checks": [{"for": ["−3% of normal strain", "+3% of normal strain"], "about": "r²SCAN relaxed a member in the DFT code, with plane waves and PAW, and any other functional is a single point on that structure, scaled to its own volume but for HSE06 and TASK. The strain lies along the normal, with the plane's lattice held. Every functional's energy is at r²SCAN's constant normal stress, and counts the work done against that, which is most of the strain's effect, so their agreement on it says little. The energy of slip hasn't been checked against measurements. The effect of strain or of carriers hasn't been checked against measurements."}, {"for": ["none"], "about": "r²SCAN relaxed a member in the DFT code, with plane waves and PAW, and any other functional is a single point on that structure, scaled to its own volume but for HSE06 and TASK. The energy of slip hasn't been checked against measurements."}], "members": [{"member": "−3% of normal strain", "note": "In HSE06 the DFT code warned of gap_may_close. That is a numerical caution on a cell with little or no gap, and not a finding.", "r2SCAN": 724.0, "HSE06": 765.0, "PBEsol": 593.0, "LDA": 620.0}, {"member": "none", "note": "In HSE06 the DFT code warned of gap_may_close. That is a numerical caution on a cell with little or no gap, and not a finding.", "r2SCAN": 778.0, "HSE06": 822.0, "PBEsol": 660.0, "LDA": 687.0}, {"member": "+3% of normal strain", "note": "In HSE06 the DFT code warned of gap_may_close. That is a numerical caution on a cell with little or no gap, and not a finding.", "r2SCAN": 813.0, "HSE06": 859.0, "PBEsol": 708.0, "LDA": 738.0}], "agreement": {"margin": 5.0, "all methods": {"on_each_member's_sign": {"agree": 3, "disagree": 0}, "on_each_pair's_order": {"agree": 3, "disagree": 0}}, "HSE06 against r2SCAN": {"on_each_member's_sign": {"agree": 3, "disagree": 0}, "on_each_pair's_order": {"agree": 3, "disagree": 0}, "mean_difference": 43.7, "mean_absolute_difference_as_percent_of_the_mean_size": 5.7, "mean_absolute_difference_in_changes_between_members_as_percent_of_their_mean_size": 5.6}, "PBEsol against r2SCAN": {"on_each_member's_sign": {"agree": 3, "disagree": 0}, "on_each_pair's_order": {"agree": 3, "disagree": 0}, "mean_difference": -118.0, "mean_absolute_difference_as_percent_of_the_mean_size": 15.3, "mean_absolute_difference_in_changes_between_members_as_percent_of_their_mean_size": 29.2}, "LDA against r2SCAN": {"on_each_member's_sign": {"agree": 3, "disagree": 0}, "on_each_pair's_order": {"agree": 3, "disagree": 0}, "mean_difference": -90.0, "mean_absolute_difference_as_percent_of_the_mean_size": 11.7, "mean_absolute_difference_in_changes_between_members_as_percent_of_their_mean_size": 32.6}}}]}